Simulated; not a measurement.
{"material": "Fm-3m TiN(100) on P6₃/mmc InSe(0001)", "family": "metals on semiconductors and insulators", "design": {"substrate": "InSe", "film": "TiN", "fit": 1}, "method": "One abrupt interface between two stoichiometric slabs in vacuum, at 0 K, with the film strained to the substrate. Each crystal was relaxed beforehand in r²SCAN+rVV10 in VASP. The learned potential PET-MAD ranked its faces and endings, and with D3 chose the arrangement, and but for a ferromagnet set the film's thinning and inner displacements and each slab's far face, which DFT holds as they are. r²SCAN+rVV10 in our DFT code (PAW, 480 eV, dipole correction) relaxed up to 6 Å on each side of the interface, and the same atoms of each slab alone, for up to three pairs of endings. The values are those of the pair with the highest work of separation less what its two cuts cost in the potential. Band edges are those of the unstrained bulk crystals in HSE06, plus any spin–orbit shift from r²SCAN in VASP, lined up by the atoms' potentials in each slab's middle, and followed to the interface along any field there.", "check_against_measurements": {"summary": "The barriers were compared with published measurements on 249 pairs, whatever face was measured and with a pair's two barriers related by its measured gap, and were 0.45 eV off for electrons and 0.53 for holes (root mean square), with the largest misses on wide gaps. Their differences between two substrates under one metal beat predicting none, though for electrons only narrowly without the gaps of over 5 eV, but those between two metals on one substrate didn't: they were 0.44 eV off against 0.38, though 70% of those measured at 0.2 eV or more had the right sign. The works were compared with those of 62 pairs, mostly from liquid drops on ceramics or glass and then raised by 28% (the median by which the solid metals' calculated surface energies exceed their liquids' measured surface tensions), and were 0.76 J/m² too high on average, most of all on nitrides, SiC and diamond, and their differences were worse than predicting none (1.04 against 0.54 J/m²). The dipole is unchecked. Where two metals' barriers were calculated to differ by 0.65 eV or more, the measured difference was typically a third of that, so a ranking of metals is the calculation's, and may not hold in real contacts. The 25 electron barriers that were calculated at 0.6 eV or less, with 1.5 eV or more for holes, were 0.5 eV too low on average. About a fifth of the library was added after this comparison: most of its magnets, ordered alloys and semimetals, every crystal of over 24 atoms, and those with Pr, Nd or a noble gas. Eleven electron barriers with those metals, seven of them Cr's, were then 0.77 eV off, or 0.43 without Cr on BN, which was 2.2 eV too low. Three more were stopped unfinished.", "properties": {"electron barrier": {"bar": "missed, with an error in a change of substrate of 0.63 eV, against a bar of 0.40 and 1.31 for predicting no change", "least_change_taken_as_resolved": "0.65 eV"}, "hole barrier": {"bar": "missed, with an error in a change of substrate of 0.80 eV, against a bar of 0.40 and 1.71 for predicting no change", "least_change_taken_as_resolved": "0.8 eV"}}, "failed": {"a barrier's change between two metals on one substrate": "an error of 0.44 eV, against a bar of 0.40 and 0.38 for predicting no change", "work of separation": "an error in a change of 1.04 J/m², against a bar of 0.45 and 0.54 for predicting no change"}}, "known_limit": "Against measurements of liquid metals on crystals with a gap, this method's works of separation did worse than predicting no change. They are those of ideal, clean faces, and can be many times the measured ones, above all on diamond, SiC and nitrides.", "warnings": ["Nothing tests whether the two crystals would react, or whether this interface could be grown. Other faces, endings or oxygen contents can give very different values."], "caution": "Some of these results are doubtful; see the notes after them.", "substrate": {"formula": "InSe", "space_group": "P6_3/mmc", "lattice_lengths_A": [4.026, 4.026, 16.911], "face": "(0001)", "cells_in_the_ending": 1, "outer_planes_before_relaxing": "Se, In at 1.3 Å", "hse06_gap_eV": 1.12, "spin_orbit_coupling_included": true, "bare_ionisation_energy_eV": 5.69, "bare_electron_affinity_eV": 4.57}, "film": {"formula": "TiN", "space_group": "Fm-3m", "lattice_lengths_A": [4.233, 4.233, 4.233], "face": "(100)", "cells_in_the_ending": 1, "outer_planes_before_relaxing": "TiN, TiN at 2.1 Å", "bare_work_function_eV": 2.74}, "fit": "5 cells of TiN(100) on 3 of InSe(0001), with [001] along [11-20], in 42.1 Å² and 96 atoms; the film is strained by −1.2% and −4.9% in the plane and +1.2% along its normal", "values": {"electron_barrier_eV": -0.5, "hole_barrier_eV": 1.62, "work_of_separation_J_per_m2": 0.52, "shortest_distance_across_A": 3.01, "interface_dipole_eV": -1.33}, "standard_errors": {"electron_barrier_eV": 0.5, "hole_barrier_eV": 0.5}, "definitions": {"electron_barrier_eV": "The substrate's conduction edge less the Fermi level.", "hole_barrier_eV": "The Fermi level less the substrate's valence edge.", "work_of_separation_J_per_m2": "The energy to part the interface into two relaxed slabs, with the film still strained.", "shortest_distance_across_A": "The shortest distance between an atom of the substrate and one of the film.", "interface_dipole_eV": "How far joining raises the film's levels against the substrate's, from where a common vacuum level puts them.", "standard_errors": "Rough allowances for tied endings, a field in a slab or charge in r²SCAN's bands. They aren't statistical, and leave out the method's own error."}, "search": ["the learned potential PET-MAD, with D3's dispersion, relaxed 32 placings, and has a work of separation of 0.69 J/m² for this one", "InSe ends, before relaxing and in one cell of its face, in Se, In at 1.3 Å", "TiN ends, before relaxing and in one cell of its face, in TiN, TiN at 2.1 Å"], "other_endings": [], "bonding": "shortest distance across 3.01 Å (Ti–Se, the film's atom first); contacts within 1.17 times their covalent radii and 0.7 Å of both atoms' shortest: Ti–Se 4.8 per nm² at 3.01–3.18 Å", "structure": {"cell_A": [[4.026, 0.0, 0.0], [-2.013, 10.459, 0.0], [0.0, 0.0, 50.4]], "symbols": "Se In In Se Se In In Se Se In In Se Se In In Se Se In In Se Se In In Se Se In In Se Se In In Se Se In In Se Ti N Ti N Ti N Ti N Ti N Ti N Ti N Ti N Ti N Ti N Ti N Ti N Ti N Ti N Ti N Ti N Ti N Ti N Ti N Ti N Ti N Ti N Ti N Ti N Ti N Ti N Ti N Ti N Ti N Ti N", "substrate_atoms": 36, "positions_from_the_learned_potential_A": [[0.01, 2.33, 7.17], [2.02, 1.17, 8.44], [2.01, 1.16, 11.24], [0.0, 2.32, 12.5], [2.01, 1.16, 15.63], [0.0, 2.32, 16.9], [0.0, 2.32, 19.69], [2.01, 1.16, 20.96], [0.0, 2.32, 24.09], [2.01, 1.16, 25.33], [2.01, 1.12, 28.13], [0.0, 2.23, 29.46], [2.02, 5.82, 7.17], [0.01, 4.66, 8.44], [0.0, 4.65, 11.24], [2.01, 5.81, 12.5], [0.0, 4.65, 15.63], [2.01, 5.81, 16.9], [2.01, 5.81, 19.69], [0.0, 4.65, 20.96], [2.01, 5.81, 24.09], [-0.0, 4.64, 25.33], [0.02, 4.59, 28.13], [2.03, 5.8, 29.42], [0.01, 9.3, 7.17], [2.02, 8.14, 8.44], [2.01, 8.13, 11.24], [0.0, 9.3, 12.5], [2.01, 8.13, 15.63], [0.0, 9.3, 16.9], [0.0, 9.3, 19.69], [2.01, 8.13, 20.96], [0.0, 9.3, 24.09], [2.01, 8.14, 25.34], [2.01, 8.14, 28.15], [-0.0, 9.3, 29.5], [1.94, 1.3, 43.01], [-0.07, 1.3, 43.23], [-0.08, 1.3, 40.98], [1.94, 1.3, 41.0], [1.94, 1.3, 38.88], [-0.07, 1.3, 38.85], [-0.07, 1.3, 36.67], [1.94, 1.3, 36.74], [1.94, 1.28, 34.58], [-0.07, 1.3, 34.56], [-0.07, 1.32, 32.51], [1.94, 1.31, 32.37], [1.94, 5.48, 43.01], [-0.07, 5.48, 43.23], [-0.08, 5.48, 40.98], [1.94, 5.48, 41.0], [1.94, 5.48, 38.88], [-0.07, 5.48, 38.85], [-0.08, 5.48, 36.7], [1.94, 5.48, 36.77], [1.94, 5.48, 34.64], [-0.08, 5.48, 34.61], [-0.08, 5.48, 32.6], [1.94, 5.48, 32.48], [-0.07, 3.39, 43.01], [1.94, 3.39, 43.23], [1.94, 3.39, 40.98], [-0.07, 3.39, 41.0], [-0.07, 3.39, 38.88], [1.94, 3.39, 38.85], [1.94, 3.39, 36.7], [-0.07, 3.39, 36.76], [-0.08, 3.38, 34.62], [1.94, 3.38, 34.59], [1.94, 3.4, 32.58], [-0.07, 3.42, 32.43], [1.94, 9.66, 43.01], [-0.07, 9.67, 43.23], [-0.08, 9.66, 40.98], [1.94, 9.66, 41.0], [1.94, 9.67, 38.88], [-0.07, 9.67, 38.85], [-0.07, 9.67, 36.67], [1.94, 9.67, 36.74], [1.94, 9.67, 34.57], [-0.07, 9.66, 34.55], [-0.07, 9.65, 32.47], [1.94, 9.67, 32.37], [-0.07, 7.57, 43.01], [1.94, 7.58, 43.23], [1.94, 7.57, 40.98], [-0.07, 7.57, 41.0], [-0.07, 7.58, 38.88], [1.94, 7.57, 38.85], [1.94, 7.58, 36.69], [-0.07, 7.58, 36.75], [-0.08, 7.59, 34.61], [1.94, 7.58, 34.59], [1.94, 7.56, 32.57], [-0.07, 7.55, 32.39]], "relaxed_positions_A": [[0.01, 2.33, 7.17], [2.02, 1.17, 8.44], [2.01, 1.16, 11.24], [0.0, 2.32, 12.5], [2.01, 1.16, 15.63], [0.0, 2.32, 16.9], [0.0, 2.32, 19.69], [2.01, 1.16, 20.96], [0.0, 2.32, 24.09], [2.01, 1.16, 25.34], [2.03, 1.11, 28.13], [0.01, 2.22, 29.45], [2.02, 5.82, 7.17], [0.01, 4.66, 8.44], [0.0, 4.65, 11.24], [2.01, 5.81, 12.5], [0.0, 4.65, 15.63], [2.01, 5.81, 16.9], [2.01, 5.81, 19.69], [0.0, 4.65, 20.96], [2.01, 5.81, 24.09], [0.0, 4.65, 25.34], [0.04, 4.57, 28.13], [2.05, 5.79, 29.38], [0.01, 9.3, 7.17], [2.02, 8.14, 8.44], [2.01, 8.13, 11.24], [0.0, 9.3, 12.5], [2.01, 8.13, 15.63], [0.0, 9.3, 16.9], [0.0, 9.3, 19.69], [2.01, 8.13, 20.96], [0.0, 9.3, 24.09], [2.01, 8.14, 25.35], [2.03, 8.14, 28.15], [0.01, 9.3, 29.49], [1.94, 1.3, 43.02], [-0.07, 1.3, 43.24], [-0.07, 1.3, 40.99], [1.94, 1.3, 41.01], [1.94, 1.3, 38.89], [-0.07, 1.3, 38.86], [-0.07, 1.3, 36.67], [1.94, 1.3, 36.74], [1.94, 1.29, 34.58], [-0.07, 1.3, 34.55], [-0.07, 1.32, 32.5], [1.94, 1.31, 32.38], [1.94, 5.48, 43.02], [-0.07, 5.49, 43.24], [-0.07, 5.48, 40.99], [1.94, 5.48, 41.01], [1.94, 5.48, 38.89], [-0.07, 5.48, 38.86], [-0.07, 5.48, 36.69], [1.94, 5.49, 36.76], [1.94, 5.49, 34.63], [-0.07, 5.49, 34.59], [-0.07, 5.48, 32.59], [1.94, 5.48, 32.48], [-0.07, 3.39, 43.02], [1.94, 3.39, 43.24], [1.94, 3.39, 40.99], [-0.07, 3.39, 41.01], [-0.07, 3.39, 38.89], [1.94, 3.39, 38.86], [1.94, 3.39, 36.69], [-0.07, 3.39, 36.76], [-0.07, 3.38, 34.62], [1.94, 3.39, 34.58], [1.94, 3.4, 32.58], [-0.07, 3.41, 32.44], [1.94, 9.67, 43.02], [-0.07, 9.67, 43.24], [-0.07, 9.67, 40.99], [1.94, 9.67, 41.01], [1.94, 9.67, 38.89], [-0.07, 9.67, 38.86], [-0.07, 9.67, 36.67], [1.94, 9.67, 36.74], [1.94, 9.68, 34.57], [-0.07, 9.67, 34.54], [-0.07, 9.66, 32.48], [1.95, 9.66, 32.39], [-0.07, 7.57, 43.02], [1.94, 7.58, 43.24], [1.94, 7.57, 40.99], [-0.07, 7.57, 41.01], [-0.07, 7.58, 38.89], [1.94, 7.58, 38.86], [1.94, 7.58, 36.68], [-0.07, 7.58, 36.75], [-0.07, 7.59, 34.6], [1.94, 7.58, 34.57], [1.94, 7.56, 32.56], [-0.07, 7.56, 32.41]], "largest_force_eV_per_A": 0.032}, "notes_on_the_results": {"warnings": ["The Fermi level has reached r²SCAN's own conduction band, whose carriers hold it back, so the barriers are less sure. The edges are read just behind the relaxed atoms.", "A negative barrier's size isn't reliable, since the edges were corrected after the charge had settled, and the k-mesh misses the band's extremum. It means that there is little or no barrier, and that the other is about the gap."]}, "run_times": ["structure search with the learned potential PET-MAD and D3 (96 atoms): 84 s on 16 vCPUs (AMD EPYC).", "r²SCAN+rVV10 potentials and edges of a bulk crystal in our DFT code (8 atoms): 8 s on 16 vCPUs (Intel Xeon).", "HSE06 band edges of a bulk crystal in our DFT code (8 atoms): 14 s on 16 vCPUs (Intel Xeon).", "r²SCAN+rVV10 relaxation of a slab in our DFT code, 3 runs (36 to 96 atoms): 26 to 189 s each on 16 vCPUs (AMD EPYC).", "r²SCAN+rVV10 single point of a slab in our DFT code, 3 runs (36 to 96 atoms): 45 to 232 s each on 16 vCPUs (AMD EPYC, Intel Xeon)."]}